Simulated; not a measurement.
{"formula": "SiTe2", "space_group": "Ibam", "property": "orbital make-up of the electronic states", "method": {"name": "r²SCAN+rVV10, with Löwdin's projections of the states", "program": "our DFT code", "known_error": "In our tests on 61 crystals, our DFT code and VASP agreed within 0.05 eV on a centre and 1 point on a share nine times in ten, but another choice of orbitals often changes a share by 10 to 60% of itself, and typically moves a centre by 0.1 eV, or by 0.3 for an early metal's d and 0.7 for a metal's p."}, "notes": ["Our DFT code projects the states on free atoms' orbitals, made orthogonal by Löwdin's method, and our own script averages over energy, so counts and shares are approximate.", "A shell's centre is the mean energy of the middle 80% of its filled states, over all its element's atoms, and its marks are the means around their 10% and 90% points. Its count includes its share of the bonds, so a formally empty shell has one too.", "Energies are from the valence-band top, and states are counted down to −17 eV. A shell may have gaps between its marks, so its centre is a mean and needn't be a level. Weight in a distant band can pull a mark far out, and the centre too.", "The shares of the highest filled and the lowest empty state are means over any states that are degenerate with them. Those within 0.3 eV can differ, since a flatter band nearby can outweigh that state.", "The rest of the states lies in shells that aren't named, such as most elements' outer s, or in no orbital, as between the atoms.", "These states are calculated without spin–orbit coupling, which would split Te 5p.", "The remaining notes are on the crystal's structure and ground state.", "With spin–orbit coupling a gap in r²SCAN+rVV10 is usually too narrow, so it needn't be nearer the real one than the gap without."], "caution": "The crystal's structure or ground state is in some doubt; see the notes after the results.", "structure": {"cell": {"a": 6.79, "b": 9.488, "c": 6.438}, "sites": [["Si", "4a", 0, 0, 0.25], ["Te", "8j", 0.2185, 0.1326, 0]], "relaxed_in": "r²SCAN+rVV10", "starting_structure": "a guess, made by putting other elements into a known structure and scaling its cell"}, "values": {"filled_shells": {"Si 3p": {"electrons_per_atom": 2.5, "centre_eV": null, "lower_mark_eV": null, "upper_mark_eV": -2.0}, "Te 5s": {"electrons_per_atom": 1.8, "centre_eV": -10.65, "lower_mark_eV": -12.8, "upper_mark_eV": -5.3}, "Te 5p": {"electrons_per_atom": 4.2, "centre_eV": -2.31, "lower_mark_eV": -5.7, "upper_mark_eV": -0.6}}, "shares_within_0.3_eV_of_the_valence_band_top_percent": {"Te 5p": 98, "Si 3p": 1, "the rest": 1}, "shares_within_0.3_eV_of_the_conduction_band_bottom_percent": {"Te 5p": 61, "Si 3p": 3, "the rest": 37}, "shares_of_the_highest_filled_state_percent": {"Te 5p": 99}, "shares_of_the_lowest_empty_state_percent": {"Te 5p": 62, "the rest": 38}}, "ground_state": {"method": "r²SCAN+rVV10", "program": "our DFT code", "energy_above_hull_meV_per_atom": 32, "magnetic_order": "none"}, "notes_on_the_results": {"notes": ["Part of Si 3p lies far down, among the s bands, which pull its lower mark down to −11.4 eV, and can pull its centre too, which comes out at −4.94 eV, so neither is given as a value.", "The remaining notes are on the crystal's structure and ground state.", "The crystal lies 32 meV per atom above another structure of this formula, one built by analogy with a form of SiS₂, in space group P2_1/c, whose strongest bonds, judged by their lengths, form a three-dimensional network.", "In r²SCAN+rVV10, a gap as narrow as this crystal's is often half the real one, or less."]}, "run_times": {"this_property": ["Our DFT code, r²SCAN+rVV10 single point with density of states (6 atoms, 6×6×6 k-mesh, 11×11×11 k-mesh for the density of states): 15 s on 16 vCPUs (AMD EPYC)."]}}